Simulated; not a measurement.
{"material": "I4₁/a HfGeO₄(001) on P2₁3 RuSi(100)", "family": "junctions of semiconductors and insulators", "design": {"substrate": "RuSi", "film": "HfGeO4", "fit": 1}, "method": "One abrupt interface between two stoichiometric slabs in vacuum, at 0 K, with the film strained to the substrate. Indices are on the axes of each space group's standard setting. Each crystal was relaxed beforehand in r²SCAN+rVV10 in VASP. The learned potential PET-MAD ranked its faces and endings, and with D3 chose the arrangement, and but for magnetic metals and some other magnets set the film's thinning and inner displacements and each slab's far face, which DFT holds as they are. r²SCAN+rVV10 in our DFT code (PAW, 480 eV, dipole correction) relaxed up to 6 Å on each side of the interface, and the same atoms of each slab alone, for up to three pairs of endings. The values are those of the pair with the highest work of separation less the cost of its two cuts, which is the potential's less what the bare slabs gain in DFT. Band edges are those of the unstrained bulk crystals in HSE06, plus any spin–orbit shift from r²SCAN in VASP, lined up by the atoms' potentials in each slab's middle, and followed to the interface along any field there.", "check_against_measurements": {"summary": "The valence offsets were compared with published measurements on 103 pairs, whatever face was measured, and the conduction offsets on 40, many of them derived from measured gaps. They were 0.91 and 0.93 eV off (root mean square). Half of the valence offsets were within 0.38 eV, but 19 missed by over 1 eV, and the worst by 3.9 eV. Sorted afterwards, those with a face that is said to be made neutral by a partly filled plane, or with a warning of a field, did no better than predicting no change, and those with a gap of over 6 eV were about 1.2 eV off. The work and the dipole are unchecked. About a fifth of the library was added after this comparison: most of its magnets, ordered alloys and semimetals, every crystal of over 24 atoms, and those with Pr, Nd or a noble gas.", "properties": {"valence offset": {"bar": "missed, with a mean error in a change of 0.92 eV, against a bar of 0.35 and 1.76 for predicting no change", "least_change_taken_as_resolved": "0.95 eV"}, "conduction offset": {"bar": "missed, with a mean error in a change of 0.70 eV, against a bar of 0.35 and 1.42 for predicting no change", "least_change_taken_as_resolved": "0.95 eV"}}}, "known_limit": "Our DFT code often warns that a k-mesh, which is shifted off Γ, lacks the crystal's symmetry. For 107 bulk crystals with that warning, the HSE06 gaps were within 0.1 eV of VASP's. Its effect on the slabs is untested.", "warnings": ["Nothing tests how far the two crystals would react in time, or whether this interface could be grown. Other faces, endings or oxygen contents can give very different values."], "caution": "Some of these results are doubtful; see the notes after them.", "substrate": {"formula": "RuSi", "space_group": "P2_13", "lattice_lengths_A": [4.701, 4.701, 4.701], "face": "(100)", "cells_in_the_ending": 1, "outer_planes_before_relaxing": "RuSi, RuSi at 1.1 Å, RuSi at 2.4 Å", "on_the_relaxed_bare_face": "each element's outermost atom lies at a depth of 0.0 Å for Ru and 0.0 Å for Si", "hse06_gap_eV": 0.7, "r2scan_rvv10_gap_without_spin_orbit_coupling_eV": 0.3, "spin_orbit_coupling_included": true, "bare_ionisation_energy_eV": 4.97, "bare_electron_affinity_eV": 4.27}, "film": {"formula": "HfGeO4", "space_group": "I4_1/a", "lattice_lengths_A": [4.846, 4.846, 10.453], "face": "(001)", "cells_in_the_ending": 1, "outer_planes_before_relaxing": "O₂, HfGe at 0.9 Å, O₂ at 1.7 Å, O₂ at 2.6 Å", "on_the_relaxed_bare_face": "each element's outermost atom lies at a depth of 0.0 Å for O, 0.8 Å for Ge and 1.0 Å for Hf", "note": "The lattice lengths are the unstrained crystal's, and the bare levels the strained film's.", "hse06_gap_eV": 6.24, "r2scan_rvv10_gap_without_spin_orbit_coupling_eV": 5.04, "spin_orbit_coupling_included": true, "bare_ionisation_energy_eV": 8.95, "bare_electron_affinity_eV": 2.71}, "fit": "1 cell of HfGeO₄(001) on 1 of RuSi(100), with [100] along [010], in 22.1 Å² and 82 atoms; the film is strained by −3.0% and −3.0% in the plane and +2.8% along its normal", "values": {"valence_offset_eV": -4.29, "conduction_offset_eV": 1.25, "work_of_separation_J_per_m2": 1.23, "shortest_distance_across_A": 1.89, "interface_dipole_eV": -0.31, "alignment": "straddling (type I), with the lower conduction edge in RuSi and the higher valence edge in RuSi"}, "standard_errors": {}, "definitions": {"valence_offset_eV": "The film's valence edge less the substrate's.", "conduction_offset_eV": "The film's conduction edge less the substrate's.", "work_of_separation_J_per_m2": "The energy to part the interface into two relaxed slabs, with the film still strained.", "shortest_distance_across_A": "The shortest distance between an atom of the substrate and one of the film.", "interface_dipole_eV": "How far joining raises the film's levels against the substrate's, from where a common vacuum level puts them."}, "search": ["the learned potential PET-MAD, with D3's dispersion, relaxed 32 placings, and has a work of separation of 1.38 J/m² for this one", "RuSi ends, before relaxing and in one cell of its face, in RuSi, RuSi at 1.1 Å, RuSi at 2.4 Å", "HfGeO₄ ends, before relaxing and in one cell of its face, in O₂, HfGe at 0.9 Å, O₂ at 1.7 Å, O₂ at 2.6 Å"], "other_endings": [], "bonding": "shortest distance across 1.89 Å (O–Si, the film's atom first); contacts within 1.17 times their covalent radii and 0.7 Å of both atoms' shortest: O–Si 4.5 per nm² at 1.89 Å, O–Ru 4.5 per nm² at 2.14 Å", "structure": {"cell_A": [[4.701, 0.0, 0.0], [0.0, 4.701, 0.0], [0.0, 0.0, 56.0]], "symbols": "Ru Si Si Ru Ru Si Si Ru Ru Si Si Ru Ru Si Si Ru Ru Si Si Ru Ru Si Si Ru Ru Si Si Ru Ru Si Si Ru Ru Si Si Ru Ru Si Si Ru O O Hf Ge O O O O Hf Ge O O O O Hf Ge O O O O Hf Ge O O O O Hf Ge O O O O Hf Ge O O O O Hf Ge O O", "substrate_atoms": 40, "positions_from_the_learned_potential_A": [[0.49, 2.01, 7.21], [2.88, 2.8, 7.24], [0.42, 4.34, 7.93], [2.85, 0.48, 8.09], [1.84, 2.91, 9.42], [4.28, 1.94, 9.43], [1.95, 0.43, 10.3], [4.15, 4.15, 10.44], [0.55, 1.79, 11.66], [2.77, 2.77, 11.81], [0.41, 4.29, 12.63], [2.92, 0.56, 12.78], [1.79, 2.92, 14.0], [4.29, 1.94, 14.16], [1.94, 0.41, 14.98], [4.14, 4.14, 15.13], [0.56, 1.79, 16.35], [2.76, 2.76, 16.51], [0.41, 4.29, 17.33], [2.92, 0.56, 17.48], [1.79, 2.92, 18.71], [4.29, 1.94, 18.86], [1.94, 0.41, 19.68], [4.14, 4.14, 19.83], [0.56, 1.79, 21.06], [2.76, 2.76, 21.21], [0.41, 4.29, 22.03], [2.92, 0.56, 22.19], [1.79, 2.92, 23.41], [4.29, 1.94, 23.56], [1.94, 0.41, 24.38], [4.14, 4.14, 24.54], [0.56, 1.78, 25.74], [2.74, 2.79, 25.88], [0.4, 4.28, 26.75], [2.88, 0.59, 26.82], [1.84, 2.89, 28.06], [4.35, 1.88, 28.26], [1.83, 0.5, 29.07], [4.19, 4.27, 29.05], [2.27, 3.55, 48.79], [4.33, 1.26, 48.79], [0.95, 2.4, 47.77], [3.3, 0.05, 48.03], [2.11, 0.9, 47.03], [4.49, 3.9, 47.03], [4.58, 1.57, 46.01], [2.02, 3.23, 46.01], [0.95, 0.05, 45.16], [3.3, 2.4, 45.17], [4.12, 3.66, 44.28], [2.48, 1.14, 44.28], [0.14, 1.13, 43.36], [1.76, 3.67, 43.36], [3.3, 0.05, 42.47], [0.95, 2.4, 42.47], [4.38, 3.21, 41.58], [2.21, 1.6, 41.57], [2.21, 3.95, 40.67], [4.38, 0.86, 40.67], [3.3, 2.4, 39.78], [0.95, 0.05, 39.78], [1.76, 1.32, 38.89], [0.14, 3.49, 38.89], [2.5, 3.48, 37.98], [4.11, 1.32, 37.98], [0.95, 2.4, 37.09], [3.3, 0.05, 37.09], [2.05, 0.88, 36.17], [4.55, 3.93, 36.18], [4.56, 1.57, 35.28], [2.02, 3.22, 35.26], [0.95, 0.06, 34.42], [3.3, 2.4, 34.42], [4.13, 3.65, 33.51], [2.46, 1.17, 33.48], [0.12, 1.14, 32.59], [1.79, 3.65, 32.48], [3.33, 0.05, 31.74], [0.92, 2.38, 31.66], [4.31, 3.2, 30.88], [2.04, 1.4, 30.72]], "relaxed_positions_A": [[0.49, 2.01, 7.21], [2.88, 2.8, 7.24], [0.42, 4.34, 7.93], [2.85, 0.48, 8.09], [1.84, 2.91, 9.42], [4.28, 1.94, 9.43], [1.95, 0.43, 10.3], [4.15, 4.15, 10.44], [0.55, 1.79, 11.66], [2.77, 2.77, 11.81], [0.41, 4.29, 12.63], [2.92, 0.56, 12.78], [1.79, 2.92, 14.0], [4.29, 1.94, 14.16], [1.94, 0.41, 14.98], [4.14, 4.14, 15.13], [0.56, 1.79, 16.35], [2.76, 2.76, 16.51], [0.41, 4.29, 17.33], [2.92, 0.56, 17.48], [1.79, 2.92, 18.71], [4.29, 1.94, 18.86], [1.94, 0.41, 19.68], [4.14, 4.14, 19.83], [0.56, 1.79, 21.06], [2.76, 2.76, 21.21], [0.41, 4.29, 22.03], [2.92, 0.56, 22.19], [1.79, 2.92, 23.41], [4.29, 1.94, 23.56], [1.93, 0.41, 24.39], [4.14, 4.13, 24.53], [0.56, 1.79, 25.74], [2.76, 2.78, 25.9], [0.42, 4.3, 26.74], [2.89, 0.58, 26.85], [1.81, 2.89, 28.05], [4.35, 1.85, 28.29], [1.88, 0.47, 29.11], [4.2, 4.23, 29.1], [2.3, 3.46, 48.84], [4.35, 1.17, 48.84], [0.98, 2.31, 47.82], [3.33, -0.04, 48.08], [2.14, 0.81, 47.08], [4.52, 3.81, 47.08], [4.61, 1.48, 46.06], [2.04, 3.14, 46.06], [0.98, -0.04, 45.21], [3.33, 2.31, 45.22], [4.15, 3.57, 44.33], [2.51, 1.05, 44.33], [0.17, 1.04, 43.4], [1.78, 3.58, 43.4], [3.32, -0.04, 42.51], [0.97, 2.31, 42.51], [4.41, 3.12, 41.62], [2.24, 1.51, 41.62], [2.24, 3.86, 40.72], [4.41, 0.77, 40.72], [3.32, 2.31, 39.83], [0.97, -0.04, 39.83], [1.78, 1.23, 38.93], [0.17, 3.4, 38.94], [2.52, 3.39, 38.03], [4.13, 1.23, 38.03], [0.97, 2.31, 37.14], [3.32, -0.04, 37.14], [2.07, 0.79, 36.25], [4.58, 3.84, 36.26], [4.57, 1.48, 35.34], [2.06, 3.14, 35.33], [0.97, -0.03, 34.45], [3.32, 2.31, 34.45], [4.16, 3.57, 33.59], [2.47, 1.08, 33.55], [0.12, 1.07, 32.66], [1.82, 3.55, 32.56], [3.35, -0.04, 31.78], [0.95, 2.29, 31.7], [4.34, 3.13, 30.92], [2.08, 1.3, 30.79]], "largest_force_eV_per_A": 0.051}, "notes_on_the_results": {"warnings": ["Alone, the slab of RuSi has states deep in its gap, as a face that isn't fully reconstructed does. Its bare levels, the dipole and the work may therefore be far from a real surface's, and so may the line-up where the crystals hardly bond.", "In the slab of HfGeO₄, the elements' potentials have shifted from the bulk's by amounts that differ by 0.29 eV, and their mean places its edges.", "The joined cell has next to no gap in r²SCAN, so the offsets depend on how the states there are filled."]}, "run_times": ["structure search with the learned potential PET-MAD and D3 (82 atoms): 127 s on 16 vCPUs (Intel Xeon).", "r²SCAN+rVV10 potentials and edges of a bulk crystal in our DFT code, 2 runs (8 to 12 atoms): 6 s each on 16 vCPUs (AMD EPYC).", "HSE06 band edges of a bulk crystal in our DFT code, 2 runs (8 to 12 atoms): 9 to 11 s each on 16 vCPUs (AMD EPYC).", "r²SCAN+rVV10 relaxation of a slab in our DFT code, 3 runs (40 to 82 atoms): 75 to 843 s each on 16 vCPUs (Intel Xeon).", "r²SCAN+rVV10 single point of a slab in our DFT code, 3 runs (40 to 82 atoms): 43 to 217 s each on 16 vCPUs (Intel Xeon)."]}